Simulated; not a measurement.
{"material": "Pbam PbZrO₃(011) on P3₁21 GeO₂(10-10)", "family": "junctions of semiconductors and insulators", "design": {"substrate": "GeO2 P3_121", "film": "PbZrO3", "fit": 1}, "method": "One abrupt interface between two stoichiometric slabs in vacuum, at 0 K, with the film strained to the substrate. Indices are on the axes of each space group's standard setting. Each crystal was relaxed beforehand in r²SCAN+rVV10 in VASP. The learned potential PET-MAD ranked its faces and endings, and with D3 chose the arrangement, and but for magnetic metals and some other magnets set the film's thinning and inner displacements and each slab's far face, which DFT holds as they are. r²SCAN+rVV10 in our DFT code (PAW, 480 eV, dipole correction) relaxed up to 6 Å on each side of the interface, and the same atoms of each slab alone, for up to three pairs of endings. The values are those of the pair whose joined cell has the lowest energy in that DFT, once their unlike far faces are allowed for. The joined cells have the same atoms, and what one far face costs more than another is taken from single points of the same method, on slabs as wide as one repeat of the ending, which have those far faces, as the potential relaxed them, under the same top. Band edges are those of the unstrained bulk crystals in HSE06, plus any spin–orbit shift, lined up by the atoms' potentials in each slab's middle, and followed to the interface along any field there. The spin–orbit shifts of PbZrO₃ are HSE06's own, on that build. They're how far the whole zone's edges move, against the mean potential, when the coupling is turned on. The spin–orbit shifts of GeO₂ are from r²SCAN in VASP.", "check_against_measurements": {"summary": "The valence offsets were compared with published measurements on 103 pairs, whatever face was measured, and the conduction offsets on 40, many of them derived from measured gaps. They were 0.91 and 0.93 eV off (root mean square). Half of the valence offsets were within 0.38 eV, but 19 missed by over 1 eV, and the worst by 3.9 eV. Sorted afterwards, those with a face that is said to be made neutral by a partly filled plane, or with a warning of a field, did no better than predicting no change, and those with a gap of over 6 eV were about 1.2 eV off. The work and the dipole are unchecked. About a fifth of the library was added after this comparison: most of its magnets, ordered alloys and semimetals, every crystal of over 24 atoms, and those with Pr, Nd or a noble gas.", "properties": {"valence offset": {"bar": "missed, with a mean error in a change of 0.92 eV, against a bar of 0.35 and 1.76 for predicting no change", "least_change_taken_as_resolved": "0.95 eV"}, "conduction offset": {"bar": "missed, with a mean error in a change of 0.70 eV, against a bar of 0.35 and 1.42 for predicting no change", "least_change_taken_as_resolved": "0.95 eV"}}}, "warnings": ["Only those faces of PbZrO₃ that have small cells were tried, so it may have one of lower energy.", "Nothing tests how far the two crystals would react in time, or whether this interface could be grown. Other faces, endings or oxygen contents can give very different values."], "caution": "Some of these results are doubtful; see the notes after them.", "substrate": {"formula": "GeO2", "space_group": "P3_121", "lattice_lengths_A": [4.927, 4.927, 5.651], "face": "(10-10)", "cells_in_the_ending": 1, "outer_planes_before_relaxing": "O, Ge at 0.4 Å, O at 0.7 Å, O at 1.7 Å", "on_the_relaxed_bare_face": "each element's outermost atom lies at a depth of 0.0 Å for O and 0.9 Å for Ge", "hse06_gap_eV": 5.43, "r2scan_rvv10_gap_without_spin_orbit_coupling_eV": 4.14, "spin_orbit_coupling_included": true, "bare_ionisation_energy_eV": 9.7, "bare_electron_affinity_eV": 4.27}, "film": {"formula": "PbZrO3", "space_group": "Pbam", "lattice_lengths_A": [5.88, 11.804, 8.193], "face": "(011)", "cells_in_the_ending": 1, "outer_planes_before_relaxing": "O, O at 0.4 Å, Pb₂Zr₂O at 1.1 Å, O at 1.4 Å (the cut goes through a plane of O₂, and leaves it partly filled, with O)", "on_the_relaxed_bare_face": "each element's outermost atom lies at a depth of 0.0 Å for O, 0.5 Å for Pb and 1.5 Å for Zr", "note": "The lattice lengths are the unstrained crystal's, and the bare levels the strained film's.", "hse06_gap_eV": 3.46, "r2scan_rvv10_gap_without_spin_orbit_coupling_eV": 3.12, "spin_orbit_coupling_included": true, "bare_ionisation_energy_eV": 6.46, "bare_electron_affinity_eV": 3.0}, "fit": "1 cell of PbZrO₃(011) on 3 of GeO₂(10-10), with [100] along [0001], in 83.5 Å² and 255 atoms; the film is strained by +2.9% and −3.9% in the plane and +0.3% along its normal", "values": {"valence_offset_eV": 2.02, "conduction_offset_eV": 0.05, "work_of_separation_J_per_m2": 1.43, "shortest_distance_across_A": 1.73, "interface_dipole_eV": -1.22, "alignment": "between types I and II, as the two conduction edges are nearly level"}, "standard_errors": {}, "definitions": {"valence_offset_eV": "The film's valence edge less the substrate's.", "conduction_offset_eV": "The film's conduction edge less the substrate's.", "work_of_separation_J_per_m2": "The energy to part the interface into two relaxed slabs, with the film still strained.", "shortest_distance_across_A": "The shortest distance between an atom of the substrate and one of the film.", "interface_dipole_eV": "How far joining raises the film's levels against the substrate's, from where a common vacuum level puts them."}, "search": ["the learned potential PET-MAD, with D3's dispersion, relaxed 64 placings of 2 pairs of endings, and has a work of separation of 1.41 J/m² for this one", "GeO₂ ends, before relaxing and in one cell of its face, in O, Ge at 0.4 Å, O at 0.7 Å, O at 1.7 Å", "PbZrO₃ ends, before relaxing and in one cell of its face, in O, O at 0.4 Å, Pb₂Zr₂O at 1.1 Å, O at 1.4 Å (the cut goes through a plane of O₂, and leaves it partly filled, with O)"], "other_endings": null, "bonding": "shortest distance across 1.73 Å (O–Ge, the film's atom first); contacts within 1.17 times their covalent radii and 0.7 Å of both atoms' shortest: O–Ge 3.6 per nm² at 1.73–1.77 Å, Zr–O 4.8 per nm² at 2.08–2.45 Å", "structure": {"cell_A": [[0.0, 5.651, 0.0], [-14.782, 0.0, 0.0], [0.0, 0.0, 56.0]], "symbols": "O O Ge Ge O O O Ge O O O Ge Ge O O O Ge O O O Ge Ge O O O Ge O O O Ge Ge O O O Ge O O O Ge Ge O O O Ge O O O Ge Ge O O O Ge O O O Ge Ge O O O Ge O O O Ge Ge O O O Ge O O O Ge Ge O O O Ge O O O Ge Ge O O O Ge O O O Ge Ge O O O Ge O O O Ge Ge O O O Ge O O O Ge Ge O O O Ge O O O Ge Ge O O O Ge O O O Ge Ge O O O Ge O O O O Pb Zr Zr Pb O O O O O O Pb Zr Zr Pb O O O O O O Pb Zr Zr Pb O O O O O O Pb Zr Zr Pb O O O O O O Pb Zr Zr Pb O O O O O O Pb Zr Zr Pb O O O O O O Pb Zr Zr Pb O O O O O O Pb Zr Zr Pb O O O O O O Pb Zr Zr Pb O O O O O O Pb Zr Zr Pb O O O O O O Pb Zr Zr Pb O O O O O O Pb Zr Zr Pb O O O", "substrate_atoms": 135, "positions_from_the_learned_potential_A": [[-8.57, 1.76, 7.21], [-7.98, 4.44, 7.61], [-6.49, 4.08, 8.35], [-8.73, 0.38, 8.09], [-5.45, 5.41, 8.46], [-6.06, 2.59, 9.04], [-8.03, 0.46, 9.76], [-7.14, 1.86, 10.26], [-8.13, 3.27, 10.62], [-6.1, 1.38, 11.57], [-5.48, 4.26, 11.93], [-8.76, 3.77, 12.17], [-6.29, 0.0, 12.62], [-7.95, 5.16, 12.86], [-8.56, 2.37, 13.21], [-5.66, 0.49, 14.18], [-9.59, 1.88, 14.53], [-5.66, 3.28, 14.88], [-8.56, 1.4, 15.85], [-7.95, 4.26, 16.2], [-6.29, 3.77, 16.43], [-8.75, 0.0, 16.89], [-5.49, 5.16, 17.13], [-6.1, 2.37, 17.48], [-8.13, 0.49, 18.45], [-7.13, 1.88, 18.8], [-8.13, 3.28, 19.15], [-6.1, 1.4, 20.12], [-5.49, 4.26, 20.47], [-8.75, 3.77, 20.7], [-6.29, 0.0, 21.16], [-7.95, 5.16, 21.39], [-8.56, 2.37, 21.74], [-5.74, 0.54, 22.72], [-9.52, 1.82, 23.08], [-5.48, 3.28, 23.67], [-8.53, 1.3, 24.44], [-7.73, 4.16, 24.85], [-6.15, 3.52, 25.31], [-8.61, 5.53, 25.45], [-5.26, 4.89, 26.01], [-5.82, 1.8, 25.83], [-8.02, 0.39, 27.08], [-6.71, 1.61, 27.36], [-6.91, 3.35, 27.35], [-3.64, 1.76, 7.21], [-3.05, 4.44, 7.61], [-1.57, 4.08, 8.35], [-3.81, 0.38, 8.09], [-0.53, 5.41, 8.46], [-1.14, 2.59, 9.04], [-3.1, 0.46, 9.76], [-2.22, 1.86, 10.26], [-3.2, 3.27, 10.62], [-1.17, 1.38, 11.57], [-0.55, 4.26, 11.93], [-3.83, 3.77, 12.17], [-1.36, 0.0, 12.62], [-3.02, 5.16, 12.86], [-3.63, 2.37, 13.21], [-0.74, 0.49, 14.18], [-4.66, 1.88, 14.53], [-0.74, 3.28, 14.88], [-3.63, 1.4, 15.85], [-3.02, 4.26, 16.2], [-1.36, 3.77, 16.43], [-3.83, 0.0, 16.89], [-0.56, 5.16, 17.13], [-1.17, 2.37, 17.48], [-3.2, 0.49, 18.45], [-2.2, 1.88, 18.8], [-3.2, 3.28, 19.15], [-1.17, 1.4, 20.12], [-0.56, 4.26, 20.47], [-3.83, 3.77, 20.7], [-1.36, 0.0, 21.16], [-3.02, 5.16, 21.39], [-3.63, 2.37, 21.74], [-0.72, 0.47, 22.71], [-4.65, 1.87, 23.07], [-0.74, 3.31, 23.33], [-3.51, 1.15, 24.18], [-2.97, 4.11, 25.02], [-1.29, 3.7, 24.93], [-3.78, 5.62, 25.41], [-0.52, 5.1, 25.63], [-1.04, 2.18, 25.78], [-3.21, 0.76, 26.89], [-1.82, 1.81, 27.31], [-1.76, 3.36, 28.15], [-13.5, 1.76, 7.21], [-12.9, 4.44, 7.61], [-11.42, 4.08, 8.35], [-13.66, 0.38, 8.09], [-10.38, 5.41, 8.46], [-10.99, 2.59, 9.04], [-12.96, 0.46, 9.76], [-12.07, 1.86, 10.26], [-13.06, 3.27, 10.62], [-11.03, 1.38, 11.57], [-10.41, 4.26, 11.93], [-13.68, 3.77, 12.17], [-11.22, 0.0, 12.62], [-12.88, 5.16, 12.86], [-13.49, 2.37, 13.21], [-10.59, 0.49, 14.18], [-14.52, 1.88, 14.53], [-10.59, 3.28, 14.88], [-13.49, 1.4, 15.85], [-12.88, 4.26, 16.2], [-11.22, 3.77, 16.43], [-13.68, 0.0, 16.89], [-10.41, 5.16, 17.13], [-11.02, 2.37, 17.48], [-13.06, 0.49, 18.45], [-12.06, 1.88, 18.8], [-13.06, 3.28, 19.15], [-11.02, 1.4, 20.12], [-10.41, 4.26, 20.47], [-13.68, 3.77, 20.7], [-11.22, 0.0, 21.16], [-12.88, 5.16, 21.39], [-13.49, 2.37, 21.74], [-10.57, 0.47, 22.72], [-14.54, 1.89, 23.02], [-10.48, 3.22, 23.52], [-13.51, 1.47, 24.37], [-12.78, 4.41, 24.65], [-11.19, 3.79, 24.99], [-13.69, 0.05, 25.37], [-10.26, 5.06, 25.77], [-11.32, 2.52, 26.18], [-13.22, 0.58, 26.98], [-12.62, 2.2, 27.31], [-13.7, 3.55, 27.51], [-8.99, 1.35, 48.79], [-1.36, 2.52, 48.59], [-13.91, 4.55, 47.42], [-6.88, 1.44, 48.11], [-2.68, 1.9, 47.26], [-10.0, 1.83, 47.22], [-14.02, 2.68, 48.51], [-6.59, 5.1, 47.18], [-3.7, 0.24, 47.23], [-4.05, 3.13, 46.63], [-11.34, 0.61, 46.47], [-10.97, 3.51, 46.91], [-8.31, 1.97, 46.11], [-1.05, 4.78, 45.88], [-4.96, 4.82, 45.99], [-12.43, 4.65, 45.98], [-8.41, 4.57, 45.7], [-1.42, 1.52, 45.74], [-13.39, 2.88, 45.22], [-13.98, 0.01, 44.87], [-5.8, 0.77, 44.78], [-6.37, 3.67, 44.74], [-3.43, 5.02, 44.37], [-11.34, 2.13, 44.09], [-7.4, 1.88, 44.14], [-0.01, 1.87, 44.2], [-3.81, 1.7, 44.06], [-11.39, 4.52, 44.01], [-8.9, 3.21, 43.56], [-8.65, 0.35, 43.55], [-1.12, 3.38, 43.33], [-1.05, 0.53, 42.89], [-13.29, 1.77, 42.71], [-6.16, 4.5, 42.5], [-9.91, 4.74, 42.5], [-2.51, 4.66, 42.48], [-13.67, 4.92, 42.48], [-6.51, 2.14, 42.27], [-3.77, 0.67, 41.96], [-4.06, 3.5, 41.79], [-10.85, 3.08, 41.5], [-11.13, 0.26, 41.33], [-8.39, 4.43, 41.02], [-1.25, 1.65, 40.82], [-12.4, 1.91, 40.81], [-5.0, 1.83, 40.8], [-8.76, 2.07, 40.8], [-1.62, 4.81, 40.59], [-13.89, 0.47, 40.3], [-13.73, 3.29, 40.1], [-6.14, 0.46, 39.8], [-5.99, 3.29, 39.61], [-3.48, 2.0, 39.34], [-11.19, 4.89, 39.12], [-0.12, 4.66, 39.12], [-7.5, 4.74, 39.11], [-3.84, 4.46, 39.09], [-11.5, 1.59, 38.9], [-8.76, 3.08, 38.59], [-9.03, 0.25, 38.4], [-1.06, 0.67, 38.14], [-1.34, 3.49, 37.96], [-13.38, 4.98, 37.65], [-6.28, 2.11, 37.46], [-2.6, 1.83, 37.43], [-9.98, 1.91, 37.43], [-13.71, 1.69, 37.42], [-6.62, 4.56, 37.2], [-4.1, 3.27, 36.92], [-3.95, 0.45, 36.75], [-11.15, 3.28, 36.44], [-10.98, 0.44, 36.24], [-8.48, 1.77, 35.96], [-1.35, 4.5, 35.75], [-5.1, 4.74, 35.75], [-12.49, 4.66, 35.73], [-8.86, 4.92, 35.73], [-1.7, 2.14, 35.52], [-13.75, 0.67, 35.21], [-14.03, 3.5, 35.04], [-6.05, 3.08, 34.75], [-6.32, 0.26, 34.58], [-3.59, 4.43, 34.27], [-11.23, 1.65, 34.07], [-7.59, 1.91, 34.06], [-0.19, 1.83, 34.05], [-3.96, 2.07, 34.05], [-11.55, 4.78, 33.85], [-9.05, 0.43, 33.6], [-8.94, 3.23, 33.21], [-1.4, 0.49, 33.08], [-1.19, 3.35, 32.95], [-13.45, 1.96, 32.63], [-6.35, 4.84, 32.39], [-10.11, 4.71, 32.34], [-2.67, 4.7, 32.35], [-13.91, 4.47, 32.29], [-6.73, 1.56, 32.11], [-3.95, 3.04, 31.87], [-4.33, 0.18, 31.66], [-11.0, 0.78, 31.53], [-11.29, 3.54, 31.14], [-8.61, 5.16, 30.74], [-1.54, 1.83, 30.57], [-12.63, 1.78, 30.74], [-5.11, 1.93, 30.66], [-8.88, 1.86, 30.83], [-1.77, 4.78, 30.45], [-14.17, 3.18, 30.25], [-13.69, 0.19, 30.08], [-6.19, 3.61, 30.03], [-6.37, 0.88, 28.93], [-3.63, 1.61, 29.4], [-11.06, 4.41, 28.99], [-0.07, 4.56, 28.9], [-7.56, 4.56, 28.97], [-3.62, 4.94, 28.92], [-11.78, 2.12, 28.84], [-9.12, 3.44, 28.75], [-1.01, 0.71, 28.37]], "relaxed_positions_A": [[-8.57, 1.76, 7.21], [-7.98, 4.44, 7.61], [-6.49, 4.08, 8.35], [-8.73, 0.38, 8.09], [-5.45, 5.41, 8.46], [-6.06, 2.59, 9.04], [-8.03, 0.46, 9.76], [-7.14, 1.86, 10.26], [-8.13, 3.27, 10.62], [-6.1, 1.38, 11.57], [-5.48, 4.26, 11.93], [-8.76, 3.77, 12.17], [-6.29, 0.0, 12.62], [-7.95, 5.16, 12.86], [-8.56, 2.37, 13.21], [-5.66, 0.49, 14.18], [-9.59, 1.88, 14.53], [-5.66, 3.28, 14.88], [-8.56, 1.4, 15.85], [-7.95, 4.26, 16.2], [-6.29, 3.77, 16.43], [-8.75, 0.0, 16.89], [-5.49, 5.16, 17.13], [-6.1, 2.37, 17.48], [-8.13, 0.49, 18.45], [-7.13, 1.88, 18.8], [-8.13, 3.28, 19.15], [-6.1, 1.4, 20.12], [-5.49, 4.26, 20.47], [-8.75, 3.77, 20.7], [-6.29, 0.0, 21.16], [-7.95, 5.16, 21.39], [-8.56, 2.37, 21.74], [-5.74, 0.55, 22.71], [-9.53, 1.83, 23.09], [-5.49, 3.29, 23.66], [-8.53, 1.31, 24.43], [-7.74, 4.17, 24.8], [-6.17, 3.51, 25.31], [-8.61, 5.53, 25.43], [-5.27, 4.89, 25.99], [-5.82, 1.78, 25.79], [-8.02, 0.38, 27.05], [-6.7, 1.6, 27.32], [-6.93, 3.34, 27.29], [-3.64, 1.76, 7.21], [-3.05, 4.44, 7.61], [-1.57, 4.08, 8.35], [-3.81, 0.38, 8.09], [-0.53, 5.41, 8.46], [-1.14, 2.59, 9.04], [-3.1, 0.46, 9.76], [-2.22, 1.86, 10.26], [-3.2, 3.27, 10.62], [-1.17, 1.38, 11.57], [-0.55, 4.26, 11.93], [-3.83, 3.77, 12.17], [-1.36, 0.0, 12.62], [-3.02, 5.16, 12.86], [-3.63, 2.37, 13.21], [-0.74, 0.49, 14.18], [-4.66, 1.88, 14.53], [-0.74, 3.28, 14.88], [-3.63, 1.4, 15.85], [-3.02, 4.26, 16.2], [-1.36, 3.77, 16.43], [-3.83, 0.0, 16.89], [-0.56, 5.16, 17.13], [-1.17, 2.37, 17.48], [-3.2, 0.49, 18.45], [-2.2, 1.88, 18.8], [-3.2, 3.28, 19.15], [-1.17, 1.4, 20.12], [-0.56, 4.26, 20.47], [-3.83, 3.77, 20.7], [-1.36, 0.0, 21.16], [-3.02, 5.16, 21.39], [-3.63, 2.37, 21.74], [-0.72, 0.48, 22.7], [-4.66, 1.88, 23.08], [-0.75, 3.31, 23.32], [-3.5, 1.14, 24.16], [-2.97, 4.11, 25.0], [-1.3, 3.69, 24.93], [-3.78, 5.62, 25.4], [-0.53, 5.1, 25.61], [-1.05, 2.17, 25.76], [-3.22, 0.76, 26.88], [-1.82, 1.81, 27.3], [-1.76, 3.37, 28.11], [-13.5, 1.76, 7.21], [-12.9, 4.44, 7.61], [-11.42, 4.08, 8.35], [-13.66, 0.38, 8.09], [-10.38, 5.41, 8.46], [-10.99, 2.59, 9.04], [-12.96, 0.46, 9.76], [-12.07, 1.86, 10.26], [-13.06, 3.27, 10.62], [-11.03, 1.38, 11.57], [-10.41, 4.26, 11.93], [-13.68, 3.77, 12.17], [-11.22, 0.0, 12.62], [-12.88, 5.16, 12.86], [-13.49, 2.37, 13.21], [-10.59, 0.49, 14.18], [-14.52, 1.88, 14.53], [-10.59, 3.28, 14.88], [-13.49, 1.4, 15.85], [-12.88, 4.26, 16.2], [-11.22, 3.77, 16.43], [-13.68, 0.0, 16.89], [-10.41, 5.16, 17.13], [-11.02, 2.37, 17.48], [-13.06, 0.49, 18.45], [-12.06, 1.88, 18.8], [-13.06, 3.28, 19.15], [-11.02, 1.4, 20.12], [-10.41, 4.26, 20.47], [-13.68, 3.77, 20.7], [-11.22, 0.0, 21.16], [-12.88, 5.16, 21.39], [-13.49, 2.37, 21.74], [-10.57, 0.47, 22.71], [-14.54, 1.89, 23.03], [-10.5, 3.23, 23.5], [-13.5, 1.46, 24.35], [-12.78, 4.41, 24.61], [-11.2, 3.79, 24.97], [-13.69, 0.04, 25.36], [-10.27, 5.08, 25.73], [-11.32, 2.52, 26.15], [-13.2, 0.58, 26.96], [-12.62, 2.2, 27.29], [-13.7, 3.56, 27.47], [-8.98, 1.33, 48.77], [-1.35, 2.5, 48.56], [-13.9, 4.53, 47.4], [-6.86, 1.42, 48.09], [-2.67, 1.89, 47.24], [-9.99, 1.81, 47.2], [-14.0, 2.67, 48.49], [-6.58, 5.08, 47.15], [-3.68, 0.23, 47.21], [-4.03, 3.11, 46.61], [-11.32, 0.6, 46.44], [-10.95, 3.5, 46.89], [-8.29, 1.95, 46.09], [-1.03, 4.76, 45.86], [-4.94, 4.8, 45.96], [-12.42, 4.63, 45.95], [-8.39, 4.56, 45.68], [-1.4, 1.5, 45.72], [-13.37, 2.87, 45.2], [-13.97, -0.0, 44.84], [-5.78, 0.75, 44.75], [-6.35, 3.65, 44.72], [-3.42, 5.0, 44.34], [-11.32, 2.11, 44.07], [-7.39, 1.86, 44.11], [0.01, 1.85, 44.18], [-3.79, 1.68, 44.04], [-11.37, 4.51, 43.99], [-8.89, 3.19, 43.53], [-8.63, 0.33, 43.52], [-1.1, 3.36, 43.31], [-1.03, 0.52, 42.86], [-13.27, 1.76, 42.68], [-6.14, 4.48, 42.47], [-9.89, 4.72, 42.47], [-2.5, 4.65, 42.46], [-13.65, 4.91, 42.45], [-6.49, 2.12, 42.25], [-3.75, 0.65, 41.94], [-4.04, 3.48, 41.76], [-10.84, 3.06, 41.48], [-11.11, 0.24, 41.3], [-8.38, 4.41, 41.0], [-1.24, 1.63, 40.8], [-12.38, 1.89, 40.79], [-4.98, 1.81, 40.77], [-8.75, 2.05, 40.77], [-1.6, 4.79, 40.56], [-13.88, 0.45, 40.28], [-13.72, 3.27, 40.07], [-6.13, 0.45, 39.78], [-5.98, 3.28, 39.59], [-3.46, 1.99, 39.32], [-11.17, 4.87, 39.1], [-0.1, 4.65, 39.09], [-7.48, 4.72, 39.09], [-3.82, 4.45, 39.06], [-11.49, 1.58, 38.87], [-8.74, 3.06, 38.56], [-9.02, 0.23, 38.37], [-1.04, 0.66, 38.12], [-1.32, 3.48, 37.93], [-13.37, 4.97, 37.62], [-6.26, 2.09, 37.43], [-2.59, 1.82, 37.4], [-9.97, 1.89, 37.4], [-13.7, 1.67, 37.4], [-6.6, 4.55, 37.18], [-4.09, 3.25, 36.9], [-3.93, 0.43, 36.72], [-11.13, 3.26, 36.41], [-10.97, 0.43, 36.22], [-8.47, 1.76, 35.93], [-1.33, 4.48, 35.72], [-5.09, 4.72, 35.72], [-12.48, 4.65, 35.71], [-8.85, 4.91, 35.7], [-1.69, 2.12, 35.5], [-13.73, 0.65, 35.19], [-14.02, 3.48, 35.01], [-6.03, 3.06, 34.73], [-6.3, 0.24, 34.55], [-3.57, 4.41, 34.25], [-11.22, 1.63, 34.05], [-7.57, 1.89, 34.04], [-0.18, 1.81, 34.02], [-3.94, 2.05, 34.02], [-11.54, 4.77, 33.81], [-9.03, 0.4, 33.56], [-8.93, 3.18, 33.14], [-1.38, 0.49, 33.02], [-1.18, 3.34, 32.91], [-13.43, 1.96, 32.6], [-6.34, 4.83, 32.37], [-10.09, 4.7, 32.31], [-2.66, 4.68, 32.34], [-13.89, 4.46, 32.28], [-6.7, 1.55, 32.08], [-3.93, 3.03, 31.83], [-4.32, 0.16, 31.62], [-10.98, 0.77, 31.48], [-11.28, 3.53, 31.11], [-8.58, 5.14, 30.71], [-1.52, 1.79, 30.58], [-12.62, 1.77, 30.71], [-5.09, 1.91, 30.64], [-8.88, 1.86, 30.81], [-1.77, 4.77, 30.42], [-14.15, 3.17, 30.23], [-13.7, 0.19, 30.07], [-6.18, 3.59, 29.98], [-6.35, 0.87, 28.89], [-3.6, 1.59, 29.38], [-11.05, 4.41, 28.96], [-0.07, 4.55, 28.89], [-7.56, 4.56, 28.95], [-3.62, 4.91, 28.92], [-11.77, 2.11, 28.81], [-9.12, 3.43, 28.71], [-0.97, 0.71, 28.33]], "largest_force_eV_per_A": 0.025}, "notes_on_the_results": {"warnings": ["Alone, the slab of GeO₂ has states deep in its gap, as a face that isn't fully reconstructed does. Its bare levels, the dipole and the work may therefore be far from a real surface's, and so may the line-up where the crystals hardly bond.", "PbZrO₃'s bare levels, and so the dipole, are those of its partly filled plane, and may be far from a real surface's. So may the line-up, where the crystals hardly bond.", "The joined cell has rearranged, moving an atom of O in GeO₂ by 1.5 Å, and another search could end elsewhere.", "Alone, the slab of GeO₂ has rearranged, moving an atom of Ge by 1.6 Å. Its bare levels are that slab's, and the work is measured against it.", "The comparison with measurements ranked the pairs of endings by their works of separation less the learned potential's costs of cutting their faces, and wasn't repeated with this ranking.", "The comparison with measurements had no search of the whole zone, and took every spin–orbit shift from r²SCAN, so it doesn't test how the edges of PbZrO₃ are found here."], "why_null": "Values of other_endings that aren't known to be sound are left out."}, "run_times": ["structure search with the learned potential PET-MAD and D3 (255 atoms): 1,032 s on 16 vCPUs (Intel Xeon).", "r²SCAN+rVV10 potentials and edges of a bulk crystal in our DFT code, 2 runs (9 to 40 atoms): 4 to 16 s each on 16 vCPUs (AMD EPYC, Intel Xeon).", "HSE06 band edges of a bulk crystal in our DFT code (9 atoms): 9 s on 16 vCPUs (AMD EPYC).", "HSE06 band edges of a bulk crystal in our DFT code (40 atoms): 50 s on 60 vCPUs (AMD EPYC).", "r²SCAN+rVV10 relaxation of a slab in our DFT code, 5 runs (120 to 255 atoms): 165 to 2,634 s each on 16 vCPUs (AMD EPYC, Intel Xeon).", "r²SCAN+rVV10 single point of a slab in our DFT code, 5 runs (120 to 255 atoms): 90 to 711 s each on 16 vCPUs (AMD EPYC, Intel Xeon).", "r²SCAN+rVV10 single points of two or three slabs that differ in their far faces, for the ranking, in our DFT code (45 to 54 atoms): 182 s on 16 vCPUs (Intel Xeon).", "HSE06 band edges of GeO₂, at listed points and over the zone, in our DFT code (9 atoms): 12 s on 16 vCPUs (Intel Xeon).", "HSE06 band edges of PbZrO₃, at listed points and over the zone, in our DFT code (40 atoms): 43 s on 16 vCPUs (AMD EPYC).", "HSE06 band edges of PbZrO₃ over the zone, without and with spin–orbit coupling, each started from r²SCAN, in our DFT code (40 atoms): 4,002 s on 16 vCPUs (Intel Xeon)."]}